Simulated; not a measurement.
{"property": "segregation of a dopant, solute or vacancy to a planar fault", "host": "Mo", "host_structure": "bcc", "fault": "coherent twin boundary on (1 1 2)", "guest": "Cu on a site of Mo", "series": ["Guests on sites of Mo at the coherent twin boundary on (1 1 2) in bcc Mo"], "definition": "A segregation energy is that of the cell with the guest at a site, less that with it at the reference, 9.0 Å from the fault's middle. A negative one means that the fault binds the guest. The crystal is mirrored across the boundary.", "method": "r²SCAN, with plane waves and PAW, in a fixed periodic cell of 168 sites, in which the faults lie 18 Å apart and the guest 8.9 Å from its images. The learned potential PET-MAD, which knows no charge, relaxed 15 starts, with the guest or its neighbours pushed off each site. r²SCAN relaxed every atom, from each ideal site, keeping each start's symmetry, with each grain's centre held sideways, and also the joint centre of the two twin planes. The plane waves faded out smoothly about a cutoff of 450 eV, with Gaussian smearing of 0.2 eV, and energies are taken to zero width. It was relaxed on 4×4×1 k-points, and its energy is on 7×7×2. The DFT code's search for lower electronic states ran on each final structure, on the coarser mesh, and included magnetic ones. PBEsol and RPBE repeated the main sites as single points on r²SCAN's structures, at 360 and 360 eV. The structures were scaled by 0.993 for PBEsol and 1.008 for RPBE, which brings the pure host to that functional's own volume. There is no spin–orbit coupling, and no vibration or temperature. Neighbours are listed out to 3.33 Å, or to 1.22 times the nearest one's distance if that is more.", "known_errors": "These segregation energies haven't been checked against measurements. Wider or longer cells, or denser k-meshes, moved the energies of ten substitutional solutes in nonmagnetic elemental metals by 0.005 eV (5%) on average, and at most by 0.02. Larger cells weren't tried in compounds. A search with three times the starts and no symmetry changed one of 13 cases drawn at random, none of them an interstitial, by over 0.01 eV. That was Ni in TiN, by 0.06, which can leave its site in several directions. A metal's expansion is an estimate, corrected by the finer mesh's stress and a guessed stiffness, and can differ by 0.05 Å from its relaxed structure's.", "segregation_energy_on_the_site_nearest_the_fault's_middle_eV": {"r2SCAN": -0.089, "PBEsol": -0.071, "RPBE": -0.071}, "agreement": "The methods agree on the sign. They span 0.018, or 23% of their mean size.", "lowest_site_near_the_fault": {"height_ang": -1.36, "segregation_energy_eV": {"r2SCAN": -0.355, "PBEsol": -0.324, "RPBE": -0.306}}, "sites": [{"height_ang": 0.0, "segregation_energy_eV": {"r2SCAN": -0.089, "PBEsol": -0.071, "RPBE": -0.071}, "r2SCAN": {"without_the_guest": {"neighbours_ang": "2 Mo at 2.729, 2 Mo at 2.762, 4 Mo at 2.767, 4 Mo at 3.171, 2 Mo at 3.186", "bader_charge_e": 0.0}, "neighbours_ang": "1 Mo at 2.725, 2 Mo at 2.740, 4 Mo at 2.781, 1 Mo at 2.802, 4 Mo at 3.084, 2 Mo at 3.192", "move_off_the_site_ang": 0.07, "bader_charge_e": -0.38, "segregation_on_the_coarser_mesh_eV": -0.078}}, {"height_ang": -1.36, "segregation_energy_eV": {"r2SCAN": -0.355, "PBEsol": -0.324, "RPBE": -0.306}, "r2SCAN": {"without_the_guest": {"neighbours_ang": "1 Mo at 2.698, 3 Mo at 2.711, 2 Mo at 2.729, 2 Mo at 2.767, 1 Mo at 3.130, 2 Mo at 3.143, 2 Mo at 3.171", "bader_charge_e": -0.02}, "neighbours_ang": "1 Mo at 2.669, 1 Mo at 2.684, 2 Mo at 2.693, 1 Mo at 2.734, 1 Mo at 2.743, 2 Mo at 2.799, 1 Mo at 3.010, 2 Mo at 3.079, 2 Mo at 3.142", "move_off_the_site_ang": 0.05, "bader_charge_e": -0.42, "segregation_on_the_coarser_mesh_eV": -0.37}}, {"height_ang": -2.61, "segregation_energy_eV": {"r2SCAN": 0.027}, "r2SCAN": {"without_the_guest": {"neighbours_ang": "2 Mo at 2.711, 1 Mo at 2.719, 2 Mo at 2.729, 2 Mo at 2.734, 1 Mo at 2.762, 4 Mo at 3.143, 1 Mo at 3.150, 1 Mo at 3.186", "bader_charge_e": 0.01}, "neighbours_ang": "1 Mo at 2.724, 3 Mo at 2.738, 2 Mo at 2.746, 1 Mo at 2.763, 1 Mo at 2.773, 2 Mo at 3.067, 1 Mo at 3.087, 2 Mo at 3.099, 1 Mo at 3.172", "move_off_the_site_ang": 0.02, "bader_charge_e": -0.36, "segregation_on_the_coarser_mesh_eV": 0.012}}, {"height_ang": -7.75, "segregation_energy_eV": {"r2SCAN": 0.021}, "r2SCAN": {"without_the_guest": {"neighbours_ang": "7 Mo at 2.728, 1 Mo at 2.735, 6 Mo at 3.150", "bader_charge_e": 0.0}, "neighbours_ang": "2 Mo at 2.743, 6 Mo at 2.750, 6 Mo at 3.096", "move_off_the_site_ang": 0.0, "bader_charge_e": -0.36, "segregation_on_the_coarser_mesh_eV": 0.01}}, {"height_ang": -9.04, "role": "the reference", "stands_at_eV": 0.0, "r2SCAN": {"without_the_guest": {"neighbours_ang": "8 Mo at 2.728, 6 Mo at 3.150", "bader_charge_e": 0.0}, "neighbours_ang": "2 Mo at 2.740, 6 Mo at 2.749, 6 Mo at 3.096", "move_off_the_site_ang": 0.0, "bader_charge_e": -0.36}}], "relaxation_volume_at_the_reference_from_the_cell's_pressure_r2SCAN_ang3": -3.0, "clean_fault_r2SCAN": {"energy_mJ_per_m2": 637, "expansion_along_the_normal_ang": 0.07, "volume_for_each_site_ang3": 15.7}, "perfect_crystal_r2SCAN": {"space_group": "Im-3m (229)", "unstrained_cell_to_which_the_indices_refer": {"a_ang": 3.151, "b_ang": 3.151, "c_ang": 3.151, "alpha": 90.0, "beta": 90.0, "gamma": 90.0}, "bulk_modulus_at_fixed_shape_and_sites_GPa": 272}, "structures_r2SCAN": {"about": "The atoms are those nearest the guest, in Å from it, with z along the fault's normal.", "cell_ang": [[0.0, -8.912, 0.0], [8.186, 4.456, 0.0], [0.0, 0.0, 36.151]], "at_a_height_of_0.0_ang": ["Cu 0.000 0.000 0.000", "Mo -2.725 0.000 0.000", "Mo -0.824 0.000 -2.613", "Mo -0.824 0.000 2.613", "Mo 1.002 -2.222 -1.340", "Mo 1.002 -2.222 1.340", "Mo 1.002 2.222 -1.340", "Mo 1.002 2.222 1.340", "Mo 2.802 0.000 0.000", "Mo -1.706 2.198 -1.331", "Mo -1.706 2.198 1.331", "Mo -1.706 -2.198 -1.331", "Mo -1.706 -2.198 1.331", "Mo 1.877 0.000 -2.581", "Mo 1.877 0.000 2.581", "Mo -3.564 0.000 -2.603", "Mo -3.564 0.000 2.603", "Mo 0.078 4.456 0.000", "Mo 0.092 -2.229 -3.893", "Mo 0.092 -2.229 3.893", "Mo 0.092 2.229 -3.893", "Mo 0.092 2.229 3.893", "Mo 3.728 -2.223 -1.357", "Mo 3.728 -2.223 1.357", "Mo 3.728 2.223 -1.357", "Mo 3.728 2.223 1.357"], "at_the_reference": ["Cu 0.000 0.000 0.000", "Mo -0.907 0.000 -2.586", "Mo 0.907 0.000 2.586", "Mo 2.748 0.000 -0.001", "Mo -2.748 0.000 0.001", "Mo -0.918 2.249 1.290", "Mo 0.918 2.249 -1.290", "Mo -0.918 -2.249 1.290", "Mo 0.918 -2.249 -1.290", "Mo -1.790 2.188 -1.260", "Mo 1.790 2.188 1.260", "Mo -1.790 -2.188 -1.260", "Mo 1.790 -2.188 1.260", "Mo -1.792 0.000 2.525", "Mo 1.792 0.000 -2.525", "Mo 3.641 0.000 2.563", "Mo -3.641 0.000 -2.563", "Mo 0.001 2.230 3.855", "Mo -0.001 2.230 -3.855", "Mo 0.001 -2.230 3.855", "Mo -0.001 -2.230 -3.855", "Mo -3.639 -2.227 1.283", "Mo 3.639 2.227 -1.283", "Mo -3.639 2.227 1.283", "Mo 3.639 -2.227 -1.283", "Mo 0.000 -4.456 0.000"]}, "run_times": ["r²SCAN relaxation of the perfect crystal, in the DFT code (1 atoms): 13 s on 8 vCPUs (AMD EPYC).", "a search of a boundary's structures on the learned potential PET-MAD (28 atoms): 36 s on 16 vCPUs (Intel Xeon).", "r²SCAN relaxation of a fault, with single points of it and of the perfect crystal, in the DFT code, in which at least one calculation stopped for want of memory (28 atoms): 1,728 s on 16 vCPUs (AMD EPYC).", "a search of a guest's sites and forms on the learned potential PET-MAD (168 atoms): 39 s on 16 vCPUs (AMD EPYC).", "r²SCAN runs of the wide cell without a guest, in the DFT code, 2 runs (168 atoms): 227 to 1,948 s each on 16 vCPUs (AMD EPYC).", "r²SCAN relaxation and single point of a guest at one site, in the DFT code, 5 runs (168 atoms): 1,995 to 2,138 s each on 32 vCPUs (AMD EPYC).", "PBEsol search for the perfect crystal's volume, in the DFT code (1 atoms): 5 s on 8 vCPUs (AMD EPYC).", "PBEsol single points on r²SCAN's structures, in the DFT code, 3 runs (168 atoms): 1,423 to 1,626 s each on 16 vCPUs (AMD EPYC).", "RPBE search for the perfect crystal's volume, in the DFT code (1 atoms): 6 s on 8 vCPUs (AMD EPYC).", "RPBE single points on r²SCAN's structures, in the DFT code, 3 runs (168 atoms): 1,025 to 1,866 s each on 16 vCPUs (AMD EPYC)."]}